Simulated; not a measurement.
{"title": "Ordered monolayers of R–SO₃H (R = butyl) on bare Ir(111)", "method": "Plane-wave PAW DFT in VASP 6.6.1, at 0 K with no vibrations. rev-vdW-DF2 relaxed the structures, and r²SCAN+rVV10, optB88-vdW and BEEF-vdW are single points on those. The three vdW-DFs use VASP's recommended PAW datasets at 500 eV, and r²SCAN+rVV10 harder ones at 600 eV. The single points have real-space projectors, a dipole correction and on a metal a finer mesh of k-points than the relaxations. Smearing is Gaussian, of 0.15 eV on a metal and otherwise 0.03, and energies are extrapolated to none. At each density, rigid molecules with extended chains were packed from random starts, the learned potential PET-MAD-S with D3 relaxed and varied the best of those, and DFT relaxed the lowest few. The free molecule is the lowest of up to four conformers, with its chain extended. Where a layer seemed to lie too high it had a further start, which was built from a like layer with another tail or on a like face, or came from a longer search on the potential.", "known_errors": "This kind of calculation missed our marks against measured monolayers, each of which was compared at its measured density, or else at the one with the lowest energy per molecule. For 33 layers the change of work function was off by 0.5 to 0.6 eV (69 to 87%, by the functional), mostly too negative, which is about as poor as guessing one value. Only 8 of those were measured from a clean face, and there rev-vdW-DF2 was off by 0.4 eV (56%). The tilts of 22 were off by 23° (109%), mostly too large. The thicknesses of 13 were off by 18%, and the densities of 18 by 19%, both mostly too small. The energies are unchecked. A second, harder search of 55 random layers found a packing over 0.1 eV lower for 3 of them, by up to 0.3 eV (16%). It moved their changes of work function, which depend strongly on the packing, by about 0.14 eV (12%) on average, and by up to 1.6 eV. Finer k-points moved 16 layers' energies by at most 0.02 eV (0.3% on average). The layer is a perfect crystal with at most three molecules in its cell, on a flat face. So small a cell can space the heads unevenly, which overstates a layer's crowding. A real layer has disordered chains, domains and pinholes, and may rebuild the face, as thiolates do on Cu, Ag and Au by binding adatoms. The search started from the stated form of the head, with acidic protons free to move, so another form may be lower. No barrier to forming the layer, or to its falling apart, was calculated. The energies leave out the entropy that a gas loses on binding, and any solvent, so they don't by themselves say which density forms. ", "face": {"name": "bare Ir(111)", "made": "The slab was cut from the bulk crystal, with 4 atomic layers. The lowest 2 are held at the bulk's places. It keeps the lattice constants of r²SCAN+rVV10, and was relaxed again in each layer's own cell."}, "molecule": {"formula": "C₄H₁₀O₃S", "smiles": "OS(=O)(=O)CCCC", "R": "butyl"}, "equation": "R–SO₃H → RSO₃* + ½ H₂", "notation": "* marks what is on the face, and a negative energy is downhill from the clean face and the gas. A tilt is from the face's normal, and the thickness runs from the clean face's highest atom to each molecule's highest, both other than H, and is averaged over the cell's molecules. The change of work function is that of the vacuum level over the face, against that under the slab.", "layers": [{"molecules_per_nm²": 5.24, "area_per_molecule_Å²": 19.1, "molecules_in_the_cell": 1, "k_points": "10×10", "energy_of_the_equation_per_molecule_eV": {"r²SCAN+rVV10": -1.42, "optB88-vdW": -1.26}, "energy_per_area_in_rev-vdW-DF2_eV_per_nm²": -5.6, "change_of_work_function_eV": {"rev-vdW-DF2": -3.64, "r²SCAN+rVV10": -3.64, "optB88-vdW": -3.58, "BEEF-vdW": -3.44}, "work_function_of_the_clean_slab_eV": {"rev-vdW-DF2": 5.79, "r²SCAN+rVV10": 5.64, "optB88-vdW": 5.77, "BEEF-vdW": 5.72}, "tilt_of_each_tail_degrees": [38], "thickness_Å": 7.3, "gauche_bonds_within_the_cell's_tails": 0, "each_molecule's_bonds_to_the_face_Å": ["O–Ir 2.22, O–Ir 2.23, O–Ir 2.31"], "packings_relaxed_with_the_potential": 55, "DFT's_other_packings_above_it_eV_per_molecule": [0.01, 0.11]}, {"molecules_per_nm²": 4.49, "area_per_molecule_Å²": 22.3, "molecules_in_the_cell": 2, "k_points": "5×9", "energy_of_the_equation_per_molecule_eV": {"r²SCAN+rVV10": -1.42, "optB88-vdW": -1.41}, "energy_per_area_in_rev-vdW-DF2_eV_per_nm²": -5.3, "change_of_work_function_eV": {"rev-vdW-DF2": -1.7, "r²SCAN+rVV10": -1.64, "optB88-vdW": -1.64, "BEEF-vdW": -1.5}, "work_function_of_the_clean_slab_eV": {"rev-vdW-DF2": 5.79, "r²SCAN+rVV10": 5.64, "optB88-vdW": 5.77, "BEEF-vdW": 5.72}, "tilt_of_each_tail_degrees": [33, 35], "thickness_Å": 7.3, "gauche_bonds_within_the_cell's_tails": 0, "each_molecule's_bonds_to_the_face_Å": ["O–Ir 2.14, O–Ir 2.15", "O–Ir 2.14, O–Ir 2.15"], "packings_relaxed_with_the_potential": 80, "DFT's_other_packings_above_it_eV_per_molecule": [0.02, 0.02, 0.05]}, {"molecules_per_nm²": 3.93, "area_per_molecule_Å²": 25.5, "molecules_in_the_cell": 1, "k_points": "8×9", "energy_of_the_equation_per_molecule_eV": {"r²SCAN+rVV10": -1.4, "optB88-vdW": -1.41}, "energy_per_area_in_rev-vdW-DF2_eV_per_nm²": -4.7, "change_of_work_function_eV": {"rev-vdW-DF2": -0.53, "r²SCAN+rVV10": -0.46, "optB88-vdW": -0.47, "BEEF-vdW": -0.35}, "work_function_of_the_clean_slab_eV": {"rev-vdW-DF2": 5.78, "r²SCAN+rVV10": 5.64, "optB88-vdW": 5.77, "BEEF-vdW": 5.71}, "tilt_of_each_tail_degrees": [38], "thickness_Å": 6.8, "gauche_bonds_within_the_cell's_tails": 0, "each_molecule's_bonds_to_the_face_Å": ["O–Ir 2.13, O–Ir 2.14"], "packings_relaxed_with_the_potential": 72, "DFT's_other_packings_above_it_eV_per_molecule": [0.04, 0.12]}], "between_the_densities": {"molecules_per_nm²_with_the_lowest_energy_per_molecule": {"rev-vdW-DF2": 3.93, "r²SCAN+rVV10": 4.49, "optB88-vdW": 3.93, "BEEF-vdW": 3.93}, "one_density_is_within_0.05_eV_of_the_lowest_in_every_method": true, "energy_of_each_added_molecule_eV": {"from 3.93 to 4.49 per nm²": {"rev-vdW-DF2": -1.1, "r²SCAN+rVV10": -1.6, "optB88-vdW": -1.4, "BEEF-vdW": -0.7}, "from 4.49 to 5.24 per nm²": {"rev-vdW-DF2": -0.4, "r²SCAN+rVV10": -1.4, "optB88-vdW": -0.4, "BEEF-vdW": 1.4}}, "note": "An added molecule's energy is a small difference between two layers, which magnifies their errors several times."}, "structure_of_one_layer": {"molecules_per_nm²": 4.49, "cell_Å": [[-9.488, -2.348, 0.0], [0.0, -4.695, 0.0], [0.0, 0.0, 36.0]], "atoms_Å": ["Ir -2.71 -3.13 1.00 held", "Ir -1.36 -3.91 3.21 held", "Ir -0.00 -4.70 5.43", "Ir -8.12 -3.14 7.58", "Ir 0.00 -3.13 1.00 held", "Ir -8.13 -6.26 3.21 held", "Ir -6.77 -2.35 5.42", "Ir -5.44 -3.12 7.65", "Ir -1.36 -0.78 1.00 held", "Ir 0.00 -1.57 3.21 held", "Ir -8.14 -4.70 5.42", "Ir -6.81 -5.48 7.61", "Ir -6.78 -5.48 1.00 held", "Ir -5.42 -1.57 3.21 held", "Ir -4.07 -2.34 5.44", "Ir -2.71 -3.12 7.58", "Ir -8.13 -3.13 1.00 held", "Ir -6.78 -3.91 3.21 held", "Ir -5.42 -4.69 5.43", "Ir -4.06 -5.48 7.64", "Ir -5.42 -3.13 1.00 held", "Ir -4.07 -3.91 3.21 held", "Ir -2.71 -4.70 5.44", "Ir -1.35 -0.77 7.66", "Ir -4.07 -5.48 1.00 held", "Ir -2.71 -1.57 3.21 held", "Ir -1.35 -2.34 5.45", "Ir 0.01 -3.13 7.66", "O -9.50 -5.58 9.80", "S -10.14 -6.65 10.64", "O -10.81 -7.70 9.81", "O -11.04 -6.09 11.64", "C -8.78 -7.45 11.49", "C -9.23 -8.16 12.76", "C -8.05 -8.76 13.53", "C -8.50 -9.45 14.82", "H -8.05 -6.64 11.68", "H -8.33 -8.14 10.75", "H -9.76 -7.44 13.40", "H -9.95 -8.95 12.50", "H -7.33 -7.95 13.77", "H -7.52 -9.47 12.88", "H -8.99 -8.74 15.50", "H -7.64 -9.90 15.35", "H -9.22 -10.26 14.60", "O -4.11 -5.35 9.79", "S -5.23 -4.57 10.41", "O -6.50 -5.28 10.45", "O -5.34 -3.20 9.78", "C -4.63 -4.18 12.04", "C -4.24 -5.40 12.87", "C -3.65 -4.93 14.21", "C -3.14 -6.08 15.08", "H -5.44 -3.59 12.50", "H -3.76 -3.54 11.85", "H -5.11 -6.05 13.04", "H -3.48 -5.98 12.31", "H -4.42 -4.35 14.76", "H -2.82 -4.23 13.99", "H -3.96 -6.77 15.35", "H -2.70 -5.69 16.01", "H -2.37 -6.66 14.55"]}, "run_times": ["rev-vdW-DF2 relaxation of a molecule in VASP, with the learned potential PET-MAD-S choosing the steps, 3 runs (18 atoms): 219 to 421 s each on 32 vCPUs (AMD EPYC, Intel Xeon).", "single points of a molecule in VASP, in rev-vdW-DF2, optB88-vdW, BEEF-vdW (18 atoms): 311 s on 32 vCPUs (AMD EPYC).", "single points of a molecule in VASP, in r²SCAN+rVV10 (18 atoms): 372 s on 32 vCPUs (AMD EPYC).", "rev-vdW-DF2 relaxation of a molecule in VASP, with the learned potential PET-MAD-S choosing the steps (2 atoms): 160 s on 8 vCPUs (AMD EPYC).", "single points of a molecule in VASP, in rev-vdW-DF2, optB88-vdW, BEEF-vdW (2 atoms): 206 s on 8 vCPUs (AMD EPYC).", "single points of a molecule in VASP, in r²SCAN+rVV10 (2 atoms): 183 s on 8 vCPUs (AMD EPYC).", "search over packings with the learned potential PET-MAD-S and D3, 2 runs (29 to 33 atoms): 132 to 163 s each on 16 vCPUs (AMD EPYC).", "rev-vdW-DF2 relaxation in VASP, with the learned potential PET-MAD-S choosing the steps, 13 runs (12 to 33 atoms): 443 to 1,856 s each on 16 vCPUs (AMD EPYC, Intel Xeon).", "single points in VASP, in rev-vdW-DF2, optB88-vdW, BEEF-vdW, 7 runs (12 to 33 atoms): 1,038 to 2,884 s each on 16 vCPUs (AMD EPYC, Intel Xeon).", "single points in VASP, in r²SCAN+rVV10, 6 runs (12 to 62 atoms): 1,430 to 4,945 s each on 32 vCPUs (AMD EPYC).", "single points in VASP, in rev-vdW-DF2, with spin, 2 runs (29 to 33 atoms): 779 to 1,036 s each on 16 vCPUs (AMD EPYC, Intel Xeon).", "search over packings with the learned potential PET-MAD-S and D3 (62 atoms): 274 s on 32 vCPUs (Intel Xeon).", "rev-vdW-DF2 relaxation in VASP, with the learned potential PET-MAD-S choosing the steps, 4 runs (62 atoms): 1,233 to 2,268 s each on 32 vCPUs (AMD EPYC, Intel Xeon).", "single points in VASP, in rev-vdW-DF2, optB88-vdW, BEEF-vdW (62 atoms): 3,187 s on 32 vCPUs (AMD EPYC).", "single points in VASP, in rev-vdW-DF2, with spin (62 atoms): 1,003 s on 32 vCPUs (AMD EPYC)."]}